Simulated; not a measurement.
{"formula": "Y3RuO7", "space_group": "Amm2", "property": "effective masses", "method": {"name": "r²SCAN without spin–orbit coupling or phonons, as the bare bands' conductivity masses, averaged over each edge's carriers at 300 K", "program": "The DFT code and BoltzTraP2 26.3.1", "known_error": "We have no test on magnets or on bands as narrow as its holes', whose masses depend strongly on the functional, and whose real carriers often hop as small polarons."}, "notes": ["A carrier's mass is the harmonic mean over directions.", "The distance to the next band is the least at one k-point, among the states within 0.1 eV of the edge.", "The moments are held in their order, which a real crystal may have lost at 300 K. Another order, even of nearly the same energy, can halve or double a heavy mass.", "Coordinates of k are in the reciprocal axes of the conventional cell.", "The remaining notes are on the crystal's structure and ground state.", "r²SCAN can choose the wrong magnetic order, or give one to a crystal that really has none."], "caution": "Some of these results are doubtful; see the notes after them.", "structure": {"cell": {"a": 7.319, "b": 10.437, "c": 7.344}, "sites": [["Y", "4c", 0.2477, 0, 0], ["Y", "4d", 0, 0.2228, 0.3244], ["Y", "4e", 0.5, 0.2297, 0.7377], ["Ru", "4c", 0.2514, 0, 0.5339], ["O", "2a", 0, 0, 0.4536], ["O", "2b", 0.5, 0, 0.6233], ["O", "4d", 0, 0.1344, 0.0525], ["O", "4e", 0.5, 0.1326, 0.0079], ["O", "8f", 0.2139, 0.1274, 0.7287], ["O", "8f", 0.289, 0.1305, 0.3552]], "relaxed_in": "r²SCAN", "starting_structure": "a guess, made by putting other elements into another crystal's structure, and relaxing or resizing it with learned potentials"}, "values": {"electron_mass_mₑ": 0.96, "electron_masses_by_direction_mₑ": {"along a": 0.48, "along b": 1.6, "along c": 2.6}, "electron_density_of_states_mass_mₑ": 1.1, "effective_density_of_conduction_states_at_300_K_per_cm3": 2.9e+19, "conduction_bottom_at": "Γ", "distance_to_the_next_conduction_band_of_its_spin_eV": 0.5, "hole_mass_mₑ": 4.9, "hole_masses_by_direction_mₑ": {"along c": 2.0, "along b": 11, "along a": 36}, "hole_density_of_states_mass_mₑ": 9.8, "effective_density_of_valence_states_at_300_K_per_cm3": 7.7e+20, "valence_top_at": "zone-boundary point k = (0, 0.5, 0.5)", "distance_to_the_next_valence_band_of_its_spin_eV": 0.02}, "ground_state": {"method": "r²SCAN", "program": "dft", "energy_above_hull_meV_per_atom": 0, "magnetic_order": "antiferromagnetic"}, "notes_on_the_results": {"notes": ["The gap of these bands, 1.05 eV, is well under HSE06's, 2.29, so their edges may be other states than the real ones, or have other shapes.", "The remaining notes are on the crystal's structure and ground state.", "The crystal's relaxation began in space group Cmcm with 22 atoms in the primitive cell, and didn't keep that symmetry.", "The pattern of the opposed spins is in doubt, since the order that was lowest in rougher runs seems to lack a change of structure by which the ground state gained.", "Without a U, the gap in r²SCAN of a compound with moments on an open d shell can be several times too narrow.", "The ground state leaves out spin–orbit coupling, which is strong on Ru, and can change or remove the moments, and with them the order and any gap."]}, "run_times": {"this_property": ["r²SCAN single point with band energies, 6 runs (22 atoms, 144 k-points, spin-polarised): from 37 s (bands at 1 k-point) to 2.4 min (bands at 320 k-points) on 16 vCPUs (AMD EPYC), summing to 8.8 min.", "BoltzTraP2, band interpolation and Boltzmann transport (22 atoms, 12 bands, 628 irreducible k-points): 10 s on 4 vCPUs (AMD EPYC).", "Together these used 2.4 vCPU-hours."]}}